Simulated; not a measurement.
{"formula": "Ba4Ti3O10", "space_group": "I4/mmm", "property": "infrared spectrum", "method": {"name": "r²SCAN, from the harmonic vibrations at Γ and the Born charges", "program": "dft", "known_error": "In our tests of r²SCAN on 200 measured infrared and Raman lines of 41 crystals, half of the frequencies were within 1.6% and nine in ten within 7%, soft ones worst, but no intensity was compared with a measurement."}, "notes": ["By symmetry, the optical modes are 6A1g + B1g + 7Eg, seen in Raman spectra alone; 7A2u + 9Eu, seen in infrared spectra alone; and 2B2u, seen in neither.", "Only a few kinds of bond are examined in naming a mode's motion, so it may also stretch others.", "The lines are at their harmonic, transverse frequencies, and a negative one is imaginary. Stability away from Γ wasn't calculated. Intensities are areas, averaged over directions and for a mole of the formula as it's written. A relative one has the largest as 100, and is null where symmetry forbids the line. Brackets give the direction of the field that is absorbed. Only the main shares of the kinetic energy are given.", "The remaining notes are on the crystal's structure and ground state.", "The gap in r²SCAN is typically 20 to 30% too narrow, by our tests."], "caution": "Some of these results are doubtful; see the notes after them.", "structure": {"cell": {"a": 4.002, "c": 29.332}, "sites": [["Ba", "4e", 0, 0, 0.2987], ["Ba", "4e", 0, 0, 0.4325], ["Ti", "2a", 0, 0, 0], ["Ti", "4e", 0, 0, 0.1373], ["O", "4c", 0, 0.5, 0], ["O", "4e", 0, 0, 0.0679], ["O", "4e", 0, 0, 0.2033], ["O", "8g", 0, 0.5, 0.1369]], "relaxed_in": "r²SCAN", "starting_structure": "a guess, made by putting other elements into another crystal's structure, and relaxing or resizing it with learned potentials"}, "values": {"infrared_active_lines": 16, "strongest_line_cm-1": null, "as_calculated_for_the_unstable_structure": {"strongest_line_cm-1": null, "its_intensity_km_per_mol": null, "total_intensity_km_per_mol": 30033, "highest_polar_longitudinal_frequency_cm-1": 652, "lines": [{"frequency_cm-1": -203, "symmetry": "Eu (⊥ c)", "relative_intensity": 100, "raman_active": false, "kinetic_energy": "Ti 52%, O 48%", "motion": "stretches Ti–O"}, {"frequency_cm-1": -155, "symmetry": "Eg", "relative_intensity": null, "raman_active": true, "kinetic_energy": "Ti 57%, O 43%", "motion": "stretches Ti–O"}, {"frequency_cm-1": -154, "symmetry": "Eu (⊥ c)", "relative_intensity": 62, "raman_active": false, "kinetic_energy": "Ti 60%, O 39%", "motion": "stretches Ti–O"}, {"frequency_cm-1": 67, "symmetry": "Eg", "relative_intensity": null, "raman_active": true, "kinetic_energy": "Ba 74%, O 18%"}, {"frequency_cm-1": 87, "symmetry": "Eu (⊥ c)", "relative_intensity": 0, "raman_active": false, "kinetic_energy": "Ba 91%"}, {"frequency_cm-1": 107, "symmetry": "Eg", "relative_intensity": null, "raman_active": true, "kinetic_energy": "Ba 100%"}, {"frequency_cm-1": 108, "symmetry": "A1g", "relative_intensity": null, "raman_active": true, "kinetic_energy": "Ba 83%"}, {"frequency_cm-1": 114, "symmetry": "A2u (∥ c)", "relative_intensity": 6, "raman_active": false, "kinetic_energy": "Ba 87%"}, {"frequency_cm-1": 154, "symmetry": "A1g", "relative_intensity": null, "raman_active": true, "kinetic_energy": "Ba 99%"}, {"frequency_cm-1": 174, "symmetry": "Eu (⊥ c)", "relative_intensity": 7, "raman_active": false, "kinetic_energy": "Ba 35%, O 34%, Ti 31%"}, {"frequency_cm-1": 175, "symmetry": "Eg", "relative_intensity": null, "raman_active": true, "kinetic_energy": "O 43%, Ti 31%, Ba 26%"}, {"frequency_cm-1": 181, "symmetry": "A2u (∥ c)", "relative_intensity": 9, "raman_active": false, "kinetic_energy": "O 41%, Ba 37%, Ti 21%"}, {"frequency_cm-1": 195, "symmetry": "Eu (⊥ c)", "relative_intensity": 0, "raman_active": false, "kinetic_energy": "O 63%, Ti 28%"}, {"frequency_cm-1": 215, "symmetry": "A1g", "relative_intensity": null, "raman_active": true, "kinetic_energy": "Ti 55%, O 29%, Ba 16%"}, {"frequency_cm-1": 229, "symmetry": "A2u (∥ c)", "relative_intensity": 31, "raman_active": false, "kinetic_energy": "Ti 58%, O 41%", "motion": "stretches Ti–O"}, {"frequency_cm-1": 269, "symmetry": "Eu (⊥ c)", "relative_intensity": 0, "raman_active": false, "kinetic_energy": "O 100%"}, {"frequency_cm-1": 277, "symmetry": "A2u (∥ c)", "relative_intensity": 24, "raman_active": false, "kinetic_energy": "Ti 52%, O 39%", "motion": "stretches Ti–O"}, {"frequency_cm-1": 278, "symmetry": "Eg", "relative_intensity": null, "raman_active": true, "kinetic_energy": "O 100%"}, {"frequency_cm-1": 308, "symmetry": "Eu (⊥ c)", "relative_intensity": 0, "raman_active": false, "kinetic_energy": "O 100%"}, {"frequency_cm-1": 312, "symmetry": "B2u", "relative_intensity": null, "raman_active": false, "kinetic_energy": "O 100%"}, {"frequency_cm-1": 327, "symmetry": "B1g", "relative_intensity": null, "raman_active": true, "kinetic_energy": "O 100%"}, {"frequency_cm-1": 331, "symmetry": "Eg", "relative_intensity": null, "raman_active": true, "kinetic_energy": "O 100%"}, {"frequency_cm-1": 338, "symmetry": "B2u", "relative_intensity": null, "raman_active": false, "kinetic_energy": "O 100%"}, {"frequency_cm-1": 450, "symmetry": "Eu (⊥ c)", "relative_intensity": 0, "raman_active": false, "kinetic_energy": "O 95%", "motion": "stretches Ti–O"}, {"frequency_cm-1": 461, "symmetry": "A1g", "relative_intensity": null, "raman_active": true, "kinetic_energy": "O 94%"}, {"frequency_cm-1": 464, "symmetry": "Eg", "relative_intensity": null, "raman_active": true, "kinetic_energy": "O 96%", "motion": "stretches Ti–O"}, {"frequency_cm-1": 466, "symmetry": "A2u (∥ c)", "relative_intensity": 0, "raman_active": false, "kinetic_energy": "O 93%"}, {"frequency_cm-1": 472, "symmetry": "Eu (⊥ c)", "relative_intensity": 3, "raman_active": false, "kinetic_energy": "O 96%", "motion": "stretches Ti–O"}, {"frequency_cm-1": 510, "symmetry": "A2u (∥ c)", "relative_intensity": 0, "raman_active": false, "kinetic_energy": "O 75%, Ti 25%"}, {"frequency_cm-1": 592, "symmetry": "A1g", "relative_intensity": null, "raman_active": true, "kinetic_energy": "O 78%, Ti 21%", "motion": "stretches Ti–O"}, {"frequency_cm-1": 631, "symmetry": "A2u (∥ c)", "relative_intensity": 0, "raman_active": false, "kinetic_energy": "O 81%, Ti 18%", "motion": "stretches Ti–O"}, {"frequency_cm-1": 643, "symmetry": "A1g", "relative_intensity": null, "raman_active": true, "kinetic_energy": "O 87%", "motion": "stretches Ti–O"}]}}, "ground_state": {"method": "r²SCAN", "program": "dft", "energy_above_hull_meV_per_atom": 7, "magnetic_order": "none"}, "notes_on_the_results": {"notes": ["The mode at 203i cm⁻¹ would give the strongest line if its frequency were real. No line or strength counts as a value, since the structure is unstable.", "The Born charges, as means over directions and each element's atoms, are 2.74 for Ba, 6.61 for Ti and −3.08 for O. A line's dipole needn't follow from the mean Born charges, since their principal values run from −5.61 to −1.81 for O.", "An imaginary frequency means that in r²SCAN the crystal would distort along that vibration. Moving the atoms along the vibration at 203i cm⁻¹ would lower the space group to Imm2 or Fmm2, or further, depending on how its components are combined."]}, "run_times": {"this_property": ["r²SCAN DFPT Γ-point phonons, permittivity and Born charges with their ground state (17 atoms, 81 k-points, further k-points of its own for the field's response): 67 s on 16 vCPUs (AMD EPYC)."]}}